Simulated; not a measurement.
{"formula": "Pd2Ag5Al", "space_group": "Pbam", "property": "plasma frequency and Fermi velocity", "method": {"name": "r²SCAN", "program": "The DFT code and BoltzTraP2 26.3.1", "known_error": "In our tests on 28 metals, its plasma frequencies missed the measured ones by 13% in the median and were mostly too high, most of all in the magnets Fe and FeSn, at 1.7 and 2.6 times the measured."}, "notes": ["BoltzTraP2 interpolated the bands from 2448 irreducible k-points. The sums over the Fermi surface are at 300 K, without spin–orbit coupling. The plasma frequency is Drude's, unscreened. All electrons are taken to have one mean free path λ, which isn't calculated. Correlations that make electrons heavier are left out."], "structure": {"cell": {"a": 5.719, "b": 11.356, "c": 4.002}, "sites": [["Pd", "4g", 0.1885, 0.3948, 0], ["Ag", "2b", 0, 0, 0.5], ["Ag", "4g", 0.1997, 0.1351, 0], ["Ag", "4h", 0.0536, 0.7486, 0.5], ["Al", "2d", 0, 0.5, 0.5]], "relaxed_in": "r²SCAN", "starting_structure": "a guess, made by putting other elements into a known structure and scaling its cell"}, "values": {"plasma_frequency_eV": 5.23, "rms_fermi_velocity_1e5_m_per_s": 7.79, "resistivity_times_mean_free_path_1e-16_ohm_m2": 15.1, "lowest_plasma_frequency_eV": 4.55, "highest_plasma_frequency_eV": 5.79, "resistivity_times_mean_free_path_along_best_axis_1e-16_ohm_m2": 12.8, "resistivity_times_mean_free_path_along_worst_axis_1e-16_ohm_m2": 18.6}, "ground_state": {"method": "r²SCAN", "program": "dft", "energy_above_hull_meV_per_atom": 100, "magnetic_order": "none"}, "notes_on_the_results": {"notes": ["The plasma frequency is 5.79 eV along c, 5.26 along b and 4.55 along a, with a root mean square of 5.23. On their own k-mesh, these sums have 0.28 states per eV and atom at the Fermi level.", "The resistivity times λ is 12.8 × 10⁻¹⁶ Ω m² along c, 15.1 along b and 18.6 along a, with a harmonic mean of 15.1."]}, "run_times": {"this_property": ["r²SCAN single point with band energies, 13 runs (16 atoms, 180 k-points): from 8 s (bands at 64 k-points) to 77 s (bands at 462 k-points) on 16 vCPUs, summing to 9.2 min.", "BoltzTraP2, band interpolation and Boltzmann transport, 5 runs (16 atoms, 7 bands): from 6 s (64 irreducible k-points) to 49 s (2,448 irreducible k-points) on 4 vCPUs (AMD EPYC), summing to 87 s.", "Together these used 2.6 vCPU-hours."]}}